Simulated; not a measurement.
{"series": "Paramagnetic Cl on a site of a group-IV crystal, at the charge 0, with S = 1/2", "what_changes": "the host or the site, and with them perhaps the atom that holds the spin", "about": "These values are gathered from the members' own records, and the series may have further members that aren't given here. A pair of members is compared in the methods that have both. The methods disagree on it if two put it in opposite orders, each by more than any stated margin, and it's otherwise too close to tell if one is within that margin. Signs are counted likewise. A percentage is null where the mean size is within the margin. Agreement between methods doesn't show that they're right.", "quantities": [{"quantity": "the isotropic hyperfine coupling of ³⁵Cl, in MHz", "methods_and_checks": ["These are calculated by DFT in VASP, in HSE06, a dielectric-dependent PBE0, r²SCAN and PBEsol, all at HSE06's static structure, with no spin–orbit coupling. Even in the hybrids, a small isotropic part can be off by tens of per cent or more for that reason, as each record's tests on radicals show. Each cell has one k-point. For the same spin density a coupling goes as 1/S. Against measured couplings, HSE06's median error in size was 7% for nuclei other than transition-metal guests' own, which passed our check, and 39% for those, which missed it: d³ and d⁵ ions were too small, and the d⁷ and d⁸ ions of Co, Ni and Cu too large."], "members": [{"member": "Cl_C(0) in 4H-SiC", "note": "on the hexagonal site of C. In PBEsol this coupling differs between the one k-point and a mesh by 12% of the larger.", "HSE06": 42.3, "DD-PBE0": 41.9, "r²SCAN": 40.4, "PBEsol": 41.6}, {"member": "Cl_Si(0) in silicon", "note": "has opposed spins. In PBEsol this coupling differs between the one k-point and a mesh by 29% of the larger.", "HSE06": 23.2, "DD-PBE0": 13.6, "r²SCAN": 29.5, "PBEsol": 8.06}], "agreement": {"margin": 1.0, "all methods": {"on_each_member's_sign": {"agree": 2, "disagree": 0}, "on_each_pair's_order": {"agree": 1, "disagree": 0}}, "DD-PBE0 against HSE06": {"on_each_member's_sign": {"agree": 2, "disagree": 0}, "on_each_pair's_order": {"agree": 1, "disagree": 0}, "mean_difference": -5.0, "mean_absolute_difference_as_percent_of_the_mean_size": 15.3, "mean_absolute_difference_in_changes_between_members_as_percent_of_their_mean_size": 48.2}, "r²SCAN against HSE06": {"on_each_member's_sign": {"agree": 2, "disagree": 0}, "on_each_pair's_order": {"agree": 1, "disagree": 0}, "mean_difference": 2.2, "mean_absolute_difference_as_percent_of_the_mean_size": 12.5, "mean_absolute_difference_in_changes_between_members_as_percent_of_their_mean_size": 42.9}, "PBEsol against HSE06": {"on_each_member's_sign": {"agree": 2, "disagree": 0}, "on_each_pair's_order": {"agree": 1, "disagree": 0}, "mean_difference": -7.92, "mean_absolute_difference_as_percent_of_the_mean_size": 24.2, "mean_absolute_difference_in_changes_between_members_as_percent_of_their_mean_size": 75.6}}}, {"quantity": "the net spin in the space that is nearer to the guest than to any other atom, in electrons", "methods_and_checks": ["These are calculated by DFT in VASP, in HSE06, a dielectric-dependent PBE0, r²SCAN and PBEsol, all at HSE06's static structure, with no spin–orbit coupling. Even in the hybrids, a small isotropic part can be off by tens of per cent or more for that reason, as each record's tests on radicals show. Each cell has one k-point. For the same spin density a coupling goes as 1/S. Against measured couplings, HSE06's median error in size was 7% for nuclei other than transition-metal guests' own, which passed our check, and 39% for those, which missed it: d³ and d⁵ ions were too small, and the d⁷ and d⁸ ions of Co, Ni and Cu too large."], "members": [{"member": "Cl_C(0) in 4H-SiC", "note": "on the hexagonal site of C", "HSE06": 0.017, "DD-PBE0": 0.017, "r²SCAN": 0.016, "PBEsol": 0.016}, {"member": "Cl_Si(0) in silicon", "note": "has opposed spins", "HSE06": 0.062, "DD-PBE0": 0.054, "r²SCAN": 0.059, "PBEsol": 0.038}], "agreement": {"margin": 0.02, "all methods": {"on_each_member's_sign": {"agree": 1, "disagree": 0, "too_close_to_tell": 1}, "on_each_pair's_order": {"agree": 1, "disagree": 0}}, "DD-PBE0 against HSE06": {"on_each_member's_sign": {"agree": 1, "disagree": 0, "too_close_to_tell": 1}, "on_each_pair's_order": {"agree": 1, "disagree": 0}, "mean_difference": -0.004, "mean_absolute_difference_as_percent_of_the_mean_size": 10.1, "mean_absolute_difference_in_changes_between_members_as_percent_of_their_mean_size": 17.8}, "r²SCAN against HSE06": {"on_each_member's_sign": {"agree": 1, "disagree": 0, "too_close_to_tell": 1}, "on_each_pair's_order": {"agree": 1, "disagree": 0}, "mean_difference": -0.002, "mean_absolute_difference_as_percent_of_the_mean_size": 5.1, "mean_absolute_difference_in_changes_between_members_as_percent_of_their_mean_size": 4.4}, "PBEsol against HSE06": {"on_each_member's_sign": {"agree": 1, "disagree": 0, "too_close_to_tell": 1}, "on_each_pair's_order": {"agree": 1, "disagree": 0}, "mean_difference": -0.0125, "mean_absolute_difference_as_percent_of_the_mean_size": 31.6, "mean_absolute_difference_in_changes_between_members_as_percent_of_their_mean_size": 51.1}}}]}